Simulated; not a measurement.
{"formula": "RbPb2Cl5", "space_group": "P2_1/c", "property": "relaxed structure and ground state", "method": {"name": "r²SCAN+D4", "program": "dft", "in_general": "The crystal is relaxed with density functional theory in a plane-wave PAW code, using r²SCAN+D4, with spin. That is r²SCAN, a meta-GGA functional, with the D4 correction for dispersion forces. DFT starts from a learned potential's guess (PET-MAD or PET-OMat) where that lies near the starting structure, and from the starting structure too where the guess goes far. A few collinear magnetic orders are tried wherever a moment survives, and the relaxation keeps the starting symmetry unless such an order lowers it. All this is at 0 K, for perfectly ordered crystals, without zero-point energy, spin–orbit coupling or a Hubbard U. D4 adds an attraction between pairs of atoms, whose strength goes by their elements, their numbers of neighbours and their estimated charges, and a term for triples. For many elements the pairs' strength can change abruptly with the number of neighbours, which put steps of up to 40 meV per atom in the energies of their measured crystals as we scaled the cells. Such steps turned up with Be, Na, Mg, K, Ca, Cr, Mn, Fe, Co, Ni, Rb, Sr, Tc, Ru, Pd, In, Sn, Cs, Ba, Eu, Re, Os, Tl and Pb, though seldom with some of them. Smaller ones, of up to about 7 meV per atom, also turned up with some of the other elements, most often Mo and W.", "caveats": ["Spin–orbit coupling, which is left out, may narrow this gap. In our tests on 186 insulators with lead, pooled over methods from PBE and r²SCAN to hybrids and G₀W₀, it took 0.3 eV off the gap in the median, and up to 1.4."]}, "notes": ["The dispersion term of r²SCAN+D4 can change abruptly with an atom's number of neighbours. As we scaled measured crystals' cells, this put steps of up to 11 meV per atom in the energies of some with Rb, and of up to 13 meV per atom in the energies of some with Pb. We didn't check this crystal or its elements' references for such a step. One could make its cell and energy wrong."], "values": {"volume_Å3_per_atom": 28.17, "density_g_per_cm3": 4.99, "formation_energy_eV_per_atom": -1.68, "band_gap_eV": 4.07, "least_direct_gap_eV": 4.21, "magnetic_order": "none"}, "structure": {"cell": {"a": 8.992, "b": 7.995, "c": 12.541, "beta": 90.14}, "sites": [["Rb", "4e", 0.0101, 0.0587, 0.3319], ["Pb", "4e", 0.2482, 0.5643, 0.4943], ["Pb", "4e", 0.4924, -0.0075, 0.6746], ["Cl", "4e", 0.0404, 0.18, 0.0749], ["Cl", "4e", 0.2754, 0.1508, 0.8108], ["Cl", "4e", 0.2715, 0.686, 0.7198], ["Cl", "4e", 0.2838, 0.543, 0.9983], ["Cl", "4e", 0.4574, 0.1663, 0.0979]], "relaxed_in": "r²SCAN+D4", "starting_structure": "a guess, made by putting other elements into another crystal's structure, and relaxing or resizing it with learned potentials", "before_relaxation": {"space_group": "P2_1/c", "cell": {"a": 9.014, "b": 8.106, "c": 12.666, "beta": 90.12}, "sites": [["Rb", "4e", 0.0114, 0.0579, 0.3317], ["Pb", "4e", 0.2475, 0.5637, 0.4949], ["Pb", "4e", 0.4895, 0.0015, 0.6751], ["Cl", "4e", 0.0392, 0.1801, 0.0738], ["Cl", "4e", 0.2688, 0.1462, 0.8108], ["Cl", "4e", 0.2717, 0.6862, 0.7178], ["Cl", "4e", 0.2874, 0.5456, 0.9974], ["Cl", "4e", 0.4582, 0.1634, 0.1008]]}}, "notes_on_the_results": {"notes": ["Relaxed RbPb₂Cl₅: space group P2_1/c, 32 atoms in the primitive cell, 28.17 Å³ per atom, 4.99 g/cm³", "Neighbours: Rb has 9 Cl at 3.28 to 3.70 Å. Pb1 has 7 Cl at 2.88 to 3.16 Å. Pb2 has 8 Cl at 2.89 to 3.44 Å. Cl1 has 2 Pb at 2.89 Å (105° apart) and 3 Rb (1 at 3.28, 1 at 3.38 and 1 at 3.70 Å). Cl2 has 3 Pb (1 at 2.88, 1 at 2.89 and 1 at 3.44 Å, the nearest two 106° apart) and 2 Rb at 3.34 and 3.55 Å. Cl3 has 3 Pb (1 at 2.94, 1 at 3.00 and 1 at 3.21 Å) and 2 Rb at 3.32 and 3.37 Å. Cl4 has 3 Pb (1 at 2.91, 1 at 2.99 and 1 at 3.16 Å) and 2 Rb at 3.32 and 3.40 Å. Cl5 has 4 Pb at 2.91 to 3.16 Å.", "Formation energy: −1.680 eV per atom, from bcc Rb (space group Im-3m), fcc Pb (space group Fm-3m) and Cl₂ molecules.", "Magnetism: no moments survive from a start with parallel spins.", "Band gap (r²SCAN+D4): 4.07 eV, indirect, from Γ to a point near k = (0.05, 0.42, 0.36). The least direct gap is 4.21 eV, at a point near k = (0.11, 0.28, 0.19). Spin–orbit coupling, which is left out, may narrow this gap. In our tests on 186 insulators with lead, pooled over methods from PBE and r²SCAN to hybrids and G₀W₀, it took 0.3 eV off the gap in the median, and up to 1.4. Here k is in the reciprocal axes of the conventional cell."]}, "run_times": {"this_calculation": ["The learned potential PET-MAD, first guess at the structure, which DFT may not use (32 atoms): 14 s on 4 vCPUs (AMD EPYC).", "r²SCAN+D4 single point (32 atoms, 12 k-points, spin-polarised): 24 s on 16 vCPUs (AMD EPYC).", "r²SCAN+D4 relaxation, 2 runs (32 atoms): 14 s (48 k-points, 2 steps) and 25 s (12 k-points, 5 steps) on 16 vCPUs.", "r²SCAN+D4 single point with band energies, 5 runs (32 atoms, 12 k-points): from 10 s (bands at 10 k-points) to 40 s (bands at 58 k-points) on 16 vCPUs, summing to 2.0 min.", "Together these used 51 vCPU-minutes."]}}